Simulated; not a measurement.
{"series": "Diffusion of Ge along the Σ9 (221)[1-10] symmetric tilt boundary of metals", "what_changes": "the host", "about": "These values are gathered from the members' own records, and the series may have further members that aren't given here. A pair of members is compared in the methods that have both. The methods disagree on it if two put it in opposite orders, each by more than any stated margin, and it's otherwise too close to tell if one is within that margin. Signs are counted likewise. A percentage is null where the mean size is within the margin. Agreement between methods doesn't show that they're right.", "quantities": [{"quantity": "activation energy in the easiest direction, in eV", "methods_and_checks": ["r²SCAN forms and saddles in the DFT code, from a learned potential's search, with the other methods as single points on those structures, scaled to their own lattices. They're at 0 K, with one defect in a small periodic cell. Each activation energy counts from the lowest state in its own cell, so a boundary that binds the mover can have a higher one than the crystal and still carry more. H, B, C, N and O were made to travel only as interstitials. This sort missed its lab check, of activation energies in metals. Differences between guests in one metal were off by 0.41 eV, or 148% of their measured size. Differences between metals' self-diffusion were off by 0.50 eV, or 54% of their measured size. Most guests' measurements are of the triple product, which includes segregation, and were compared with the route's top over the guest in the perfect crystal. The median of three of our higher-energy boundaries stood for a polycrystal. Each was taken in its easiest direction, though a real polycrystal needs the harder ones too."], "members": [{"member": "Al (fcc)", "r²SCAN": 0.78, "PBEsol": 0.67, "RPBE": 0.61}, {"member": "Cu (fcc)", "r²SCAN": 1.0, "PBEsol": 1.02, "RPBE": 0.83}, {"member": "Au (fcc)", "note": "For Ge in place of Au, with one Au vacancy, at the boundary: in this narrow cell it can travel through its periodic image, by a closed row of displaced atoms or by leaving a part of itself behind, which is no lone defect's route. Such forms, and the hops whose proposed paths do so, were set aside. ", "r²SCAN": 0.51, "PBEsol": 0.7, "RPBE": 0.53}], "agreement": {"margin": 0.05, "all methods": {"on_each_member's_sign": {"agree": 3, "disagree": 0}, "on_each_pair's_order": {"agree": 2, "disagree": 0, "too_close_to_tell": 1}}, "PBEsol against r²SCAN": {"on_each_member's_sign": {"agree": 3, "disagree": 0}, "on_each_pair's_order": {"agree": 2, "disagree": 0, "too_close_to_tell": 1}, "mean_difference": 0.0333, "mean_absolute_difference_as_percent_of_the_mean_size": 14.0, "mean_absolute_difference_in_changes_between_members_as_percent_of_their_mean_size": 61.2}, "RPBE against r²SCAN": {"on_each_member's_sign": {"agree": 3, "disagree": 0}, "on_each_pair's_order": {"agree": 3, "disagree": 0}, "mean_difference": -0.107, "mean_absolute_difference_as_percent_of_the_mean_size": 15.7, "mean_absolute_difference_in_changes_between_members_as_percent_of_their_mean_size": 38.8}}}, {"quantity": "segregation energy of the lowest state, in eV (negative where it's bound)", "methods_and_checks": ["r²SCAN forms and saddles in the DFT code, from a learned potential's search, with the other methods as single points on those structures, scaled to their own lattices. They're at 0 K, with one defect in a small periodic cell. Each activation energy counts from the lowest state in its own cell, so a boundary that binds the mover can have a higher one than the crystal and still carry more. H, B, C, N and O were made to travel only as interstitials. This sort missed its lab check, of activation energies in metals. Differences between guests in one metal were off by 0.41 eV, or 148% of their measured size. Differences between metals' self-diffusion were off by 0.50 eV, or 54% of their measured size. Most guests' measurements are of the triple product, which includes segregation, and were compared with the route's top over the guest in the perfect crystal. The median of three of our higher-energy boundaries stood for a polycrystal. Each was taken in its easiest direction, though a real polycrystal needs the harder ones too."], "members": [{"member": "Al (fcc)", "r²SCAN": -0.33, "PBEsol": -0.23, "RPBE": -0.23}, {"member": "Cu (fcc)", "r²SCAN": -0.24, "PBEsol": -0.23, "RPBE": -0.19}, {"member": "Au (fcc)", "note": "For Ge in place of Au, with one Au vacancy, at the boundary: in this narrow cell it can travel through its periodic image, by a closed row of displaced atoms or by leaving a part of itself behind, which is no lone defect's route. Such forms, and the hops whose proposed paths do so, were set aside. ", "r²SCAN": -0.35, "PBEsol": -0.39, "RPBE": -0.24}], "agreement": {"margin": 0.05, "all methods": {"on_each_member's_sign": {"agree": 3, "disagree": 0}, "on_each_pair's_order": {"agree": 0, "disagree": 0, "too_close_to_tell": 3}}, "PBEsol against r²SCAN": {"on_each_member's_sign": {"agree": 3, "disagree": 0}, "on_each_pair's_order": {"agree": 1, "disagree": 0, "too_close_to_tell": 2}, "mean_difference": 0.0233, "mean_absolute_difference_as_percent_of_the_mean_size": 16.3, "mean_absolute_difference_in_changes_between_members_as_percent_of_their_mean_size": 127.3}, "RPBE against r²SCAN": {"on_each_member's_sign": {"agree": 3, "disagree": 0}, "on_each_pair's_order": {"agree": 0, "disagree": 0, "too_close_to_tell": 3}, "mean_difference": 0.0867, "mean_absolute_difference_as_percent_of_the_mean_size": 28.3, "mean_absolute_difference_in_changes_between_members_as_percent_of_their_mean_size": 54.5}}}, {"quantity": "activation energy in the easiest direction less the perfect crystal's, in eV", "methods_and_checks": ["r²SCAN forms and saddles in the DFT code, from a learned potential's search, with the other methods as single points on those structures, scaled to their own lattices. They're at 0 K, with one defect in a small periodic cell. Each activation energy counts from the lowest state in its own cell, so a boundary that binds the mover can have a higher one than the crystal and still carry more. H, B, C, N and O were made to travel only as interstitials. This sort missed its lab check, of activation energies in metals. Differences between guests in one metal were off by 0.41 eV, or 148% of their measured size. Differences between metals' self-diffusion were off by 0.50 eV, or 54% of their measured size. Most guests' measurements are of the triple product, which includes segregation, and were compared with the route's top over the guest in the perfect crystal. The median of three of our higher-energy boundaries stood for a polycrystal. Each was taken in its easiest direction, though a real polycrystal needs the harder ones too."], "members": [{"member": "Al (fcc)", "r²SCAN": -0.59, "PBEsol": -0.62, "RPBE": -0.52}, {"member": "Cu (fcc)", "r²SCAN": -0.75, "PBEsol": -0.85, "RPBE": -0.68}, {"member": "Au (fcc)", "note": "For Ge in place of Au, with one Au vacancy, at the boundary: in this narrow cell it can travel through its periodic image, by a closed row of displaced atoms or by leaving a part of itself behind, which is no lone defect's route. Such forms, and the hops whose proposed paths do so, were set aside. ", "r²SCAN": -0.15, "PBEsol": -0.32, "RPBE": -0.06}], "agreement": {"margin": 0.05, "all methods": {"on_each_member's_sign": {"agree": 3, "disagree": 0}, "on_each_pair's_order": {"agree": 3, "disagree": 0}}, "PBEsol against r²SCAN": {"on_each_member's_sign": {"agree": 3, "disagree": 0}, "on_each_pair's_order": {"agree": 3, "disagree": 0}, "mean_difference": -0.1, "mean_absolute_difference_as_percent_of_the_mean_size": 20.1, "mean_absolute_difference_in_changes_between_members_as_percent_of_their_mean_size": 23.3}, "RPBE against r²SCAN": {"on_each_member's_sign": {"agree": 3, "disagree": 0}, "on_each_pair's_order": {"agree": 3, "disagree": 0}, "mean_difference": 0.0767, "mean_absolute_difference_as_percent_of_the_mean_size": 15.4, "mean_absolute_difference_in_changes_between_members_as_percent_of_their_mean_size": 3.3}}}, {"quantity": "activation energy of that mover's dilute flux in the easiest direction less the perfect crystal's, in eV (with the segregation energy counted)", "methods_and_checks": ["r²SCAN forms and saddles in the DFT code, from a learned potential's search, with the other methods as single points on those structures, scaled to their own lattices. They're at 0 K, with one defect in a small periodic cell. Each activation energy counts from the lowest state in its own cell, so a boundary that binds the mover can have a higher one than the crystal and still carry more. H, B, C, N and O were made to travel only as interstitials. This sort missed its lab check, of activation energies in metals. Differences between guests in one metal were off by 0.41 eV, or 148% of their measured size. Differences between metals' self-diffusion were off by 0.50 eV, or 54% of their measured size. Most guests' measurements are of the triple product, which includes segregation, and were compared with the route's top over the guest in the perfect crystal. The median of three of our higher-energy boundaries stood for a polycrystal. Each was taken in its easiest direction, though a real polycrystal needs the harder ones too."], "members": [{"member": "Al (fcc)", "r²SCAN": -0.92, "PBEsol": -0.85, "RPBE": -0.75}, {"member": "Cu (fcc)", "r²SCAN": -0.99, "PBEsol": -1.09, "RPBE": -0.87}, {"member": "Au (fcc)", "note": "For Ge in place of Au, with one Au vacancy, at the boundary: in this narrow cell it can travel through its periodic image, by a closed row of displaced atoms or by leaving a part of itself behind, which is no lone defect's route. Such forms, and the hops whose proposed paths do so, were set aside. ", "r²SCAN": -0.5, "PBEsol": -0.71, "RPBE": -0.3}], "agreement": {"margin": 0.05, "all methods": {"on_each_member's_sign": {"agree": 3, "disagree": 0}, "on_each_pair's_order": {"agree": 3, "disagree": 0}}, "PBEsol against r²SCAN": {"on_each_member's_sign": {"agree": 3, "disagree": 0}, "on_each_pair's_order": {"agree": 3, "disagree": 0}, "mean_difference": -0.08, "mean_absolute_difference_as_percent_of_the_mean_size": 15.8, "mean_absolute_difference_in_changes_between_members_as_percent_of_their_mean_size": 57.1}, "RPBE against r²SCAN": {"on_each_member's_sign": {"agree": 3, "disagree": 0}, "on_each_pair's_order": {"agree": 3, "disagree": 0}, "mean_difference": 0.163, "mean_absolute_difference_as_percent_of_the_mean_size": 20.3, "mean_absolute_difference_in_changes_between_members_as_percent_of_their_mean_size": 16.3}}}]}